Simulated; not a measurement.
{"material": "P4/mmm TiAlN₂(001) [rock salt (100)] on P4₂/mnm SnO₂(110)", "family": "metals on semiconductors and insulators", "design": {"substrate": "SnO2", "film": "TiAlN2", "fit": 1}, "method": "One abrupt interface between two stoichiometric slabs in vacuum, at 0 K, with the film strained to the substrate. Indices are on the axes of each space group's standard setting. Each crystal was relaxed beforehand in r²SCAN+rVV10 in VASP. The learned potential PET-MAD ranked its faces and endings, and with D3 chose the arrangement, and but for magnetic metals and some other magnets set the film's thinning and inner displacements and each slab's far face, which DFT holds as they are. r²SCAN+rVV10 in our DFT code (PAW, 480 eV, dipole correction) relaxed up to 6 Å on each side of the interface, and the same atoms of each slab alone, for up to three pairs of endings. The values are those of the pair with the highest work of separation less the cost of its two cuts, which is the potential's less what the bare slabs gain in DFT. Band edges are those of the unstrained bulk crystals in HSE06, plus any spin–orbit shift from r²SCAN in VASP, lined up by the atoms' potentials in each slab's middle, and followed to the interface along any field there.", "check_against_measurements": {"summary": "The barriers were compared with published measurements on 249 pairs, whatever face was measured and with a pair's two barriers related by its measured gap, and were 0.45 eV off for electrons and 0.53 for holes (root mean square), with the largest misses on wide gaps. Their differences between two substrates under one metal beat predicting none, though for electrons only narrowly without the gaps of over 5 eV, but those between two metals on one substrate didn't: they were 0.44 eV off against 0.38, though 70% of those measured at 0.2 eV or more had the right sign. The works were compared with those of 62 pairs, mostly from liquid drops on ceramics or glass and then raised by 28% (the median by which the solid metals' calculated surface energies exceed their liquids' measured surface tensions), and were 0.76 J/m² too high on average, most of all on nitrides, SiC and diamond, and their differences were worse than predicting none (1.04 against 0.54 J/m²). The dipole is unchecked. Where two metals' barriers were calculated to differ by 0.65 eV or more, the measured difference was typically a third of that, so a ranking of metals is the calculation's, and may not hold in real contacts. The 25 electron barriers that were calculated at 0.6 eV or less, with 1.5 eV or more for holes, were 0.5 eV too low on average. About a fifth of the library was added after this comparison: most of its magnets, ordered alloys and semimetals, every crystal of over 24 atoms, and those with Pr, Nd or a noble gas. Eleven electron barriers with those metals, seven of them Cr's, were then 0.77 eV off, or 0.43 without Cr on BN, which was 2.2 eV too low. Three more were stopped unfinished.", "properties": {"electron barrier": {"bar": "missed, with an error in a change of substrate of 0.63 eV, against a bar of 0.40 and 1.31 for predicting no change", "least_change_taken_as_resolved": "0.65 eV"}, "hole barrier": {"bar": "missed, with an error in a change of substrate of 0.80 eV, against a bar of 0.40 and 1.71 for predicting no change", "least_change_taken_as_resolved": "0.8 eV"}}, "failed": {"a barrier's change between two metals on one substrate": "an error of 0.44 eV, against a bar of 0.40 and 0.38 for predicting no change", "work of separation": "an error in a change of 1.04 J/m², against a bar of 0.45 and 0.54 for predicting no change"}}, "known_limit": "Against measurements of liquid metals on crystals with a gap, this method's works of separation did worse than predicting no change. They are those of ideal, clean faces, and can be many times the measured ones, above all on diamond, SiC and nitrides.", "warnings": ["Under this face, TiAlN₂'s ordered cell has planes with unlike shares of Al and Ti, where a random alloy's are alike. So its bare levels and the values belong to this ordering and ending, and needn't be the alloy's.", "TiAlN₂ is a small ordered cell, which stands for a crystal whose mixed atoms are usually disordered.", "Nothing tests how far the two crystals would react in time, or whether this interface could be grown. Other faces, endings or oxygen contents can give very different values."], "caution": "Some of these results are doubtful; see the notes after them.", "substrate": {"formula": "SnO2", "space_group": "P4_2/mnm", "lattice_lengths_A": [4.752, 4.752, 3.205], "face": "(110)", "cells_in_the_ending": 1, "outer_planes_before_relaxing": "O, Sn₂O₂ at 1.3 Å, O at 2.6 Å", "on_the_relaxed_bare_face": "each element's outermost atom lies at a depth of 0.0 Å for O and 1.2 Å for Sn", "hse06_gap_eV": 2.85, "r2scan_rvv10_gap_without_spin_orbit_coupling_eV": 1.75, "spin_orbit_coupling_included": true, "bare_ionisation_energy_eV": 9.12, "bare_electron_affinity_eV": 6.27}, "film": {"formula": "TiAlN2", "space_group": "P4/mmm", "lattice_lengths_A": [2.923, 2.923, 4.207], "face": "(001)", "cells_in_the_ending": 1, "outer_planes_before_relaxing": "TiN, AlN at 2.1 Å", "on_the_relaxed_bare_face": "each element's outermost atom lies at a depth of 0.0 Å for N, 0.0 Å for Ti and 2.1 Å for Al", "note": "The lattice lengths are the unstrained crystal's, and the bare levels the strained film's.", "bare_work_function_eV": 1.68}, "fit": "5 cells of TiAlN₂(001) on 2 of SnO₂(110), with [2-10] along [001], in 43.1 Å² and 132 atoms; the film is strained by +2.8% and −1.9% in the plane and +0.0% along its normal", "values": {"electron_barrier_eV": -0.72, "hole_barrier_eV": 3.58, "work_of_separation_J_per_m2": 2.44, "shortest_distance_across_A": 1.88, "interface_dipole_eV": -3.87}, "standard_errors": {"electron_barrier_eV": 0.72, "hole_barrier_eV": 0.72, "interface_dipole_eV": 0.72}, "definitions": {"electron_barrier_eV": "The substrate's conduction edge less the Fermi level.", "hole_barrier_eV": "The Fermi level less the substrate's valence edge.", "work_of_separation_J_per_m2": "The energy to part the interface into two relaxed slabs, with the film still strained.", "shortest_distance_across_A": "The shortest distance between an atom of the substrate and one of the film.", "interface_dipole_eV": "How far joining raises the film's levels against the substrate's, from where a common vacuum level puts them.", "standard_errors": "Rough allowances for tied endings, a field in a slab, charge in r²SCAN's bands or a semimetal's gap on the k-mesh. They aren't statistical, and leave out the method's own error."}, "search": ["the learned potential PET-MAD, with D3's dispersion, relaxed 32 placings of 2 pairs of endings, and has a work of separation of 2.35 J/m² for this one", "SnO₂ ends, before relaxing and in one cell of its face, in O, Sn₂O₂ at 1.3 Å, O at 2.6 Å", "TiAlN₂ ends, before relaxing and in one cell of its face, in TiN, AlN at 2.1 Å", "TiAlN₂'s indices are on its ordered cell's axes, and its (001) is the (100) face of its parent rock salt"], "other_endings": ["in the same DFT with TiAlN₂ ending in AlN, TiN at 2.1 Å, which ranks 0.27 J/m² behind: electron barrier −0.73 eV, hole barrier 3.58 eV, dipole −2.92 eV and work of separation 2.17 J/m², with a bare work function of 2.62 eV for TiAlN₂ and Al–O nearest across (its joined cell's furthest atom, of O, moved 0.33 Å; less sure, for charge in r²SCAN's own bands and a negative barrier)"], "bonding": "shortest distance across 1.88 Å (Ti–O, the film's atom first); contacts within 1.17 times their covalent radii and 0.7 Å of both atoms' shortest: Ti–O 7.0 per nm² at 1.88–2.11 Å, Ti–Sn 4.6 per nm² at 3.32–3.47 Å", "structure": {"cell_A": [[6.41, 0.0, 0.0], [0.0, 6.72, 0.0], [0.0, 0.0, 44.8]], "symbols": "O Sn Sn O O O O Sn Sn O O O O Sn Sn O O O O Sn Sn O O O O Sn Sn O O O O Sn Sn O O O O Sn Sn O O O O Sn Sn O O O O Sn Sn O O O O Sn Sn O O O O Sn Sn O O O O Sn Sn O O O Al N Ti N Al N Ti N Al N Ti N Al N Ti N Al N Ti N Al N Ti N Al N Ti N Al N Ti N Al N Ti N Al N Ti N Al N Ti N Al N Ti N Al N Ti N Al N Ti N Al N Ti N", "substrate_atoms": 72, "positions_from_the_learned_potential_A": [[6.41, 0.0, 6.51], [6.41, 3.36, 7.95], [1.6, 6.72, 7.68], [1.6, 2.11, 7.68], [1.6, 4.6, 7.68], [0.0, 6.72, 9.12], [6.41, 3.36, 9.94], [6.41, 6.72, 11.17], [1.6, 3.36, 11.26], [1.6, 5.4, 11.22], [1.6, 1.31, 11.22], [0.0, 3.36, 12.52], [0.0, 0.0, 13.26], [0.0, 3.36, 14.57], [1.6, 0.0, 14.57], [1.6, 2.05, 14.57], [1.6, 4.67, 14.57], [0.0, 0.0, 15.88], [0.0, 3.36, 16.62], [0.0, 0.0, 17.93], [1.6, 3.36, 17.93], [1.6, 5.41, 17.93], [1.6, 1.31, 17.93], [0.0, 3.36, 19.24], [0.0, 0.0, 19.98], [0.02, 3.36, 21.26], [1.58, 6.71, 21.24], [1.61, 2.05, 21.33], [1.61, 4.66, 21.24], [0.05, 6.67, 22.68], [0.14, 3.46, 23.34], [6.31, 0.03, 24.83], [1.7, 3.39, 24.73], [2.13, 5.31, 25.59], [1.71, 1.35, 24.87], [6.39, 3.53, 25.86], [3.2, 0.0, 6.51], [3.2, 3.36, 7.95], [4.81, 6.72, 7.68], [4.81, 2.11, 7.68], [4.81, 4.6, 7.68], [3.21, 6.72, 9.12], [3.2, 3.36, 9.94], [3.2, 6.72, 11.17], [4.81, 3.36, 11.26], [4.81, 5.4, 11.22], [4.81, 1.31, 11.22], [3.2, 3.36, 12.52], [3.2, 0.0, 13.26], [3.2, 3.36, 14.57], [4.81, 0.0, 14.57], [4.81, 2.05, 14.57], [4.81, 4.67, 14.57], [3.2, 0.0, 15.88], [3.2, 3.36, 16.62], [3.2, 0.0, 17.93], [4.81, 3.36, 17.93], [4.81, 5.41, 17.93], [4.81, 1.31, 17.93], [3.2, 3.36, 19.24], [3.2, 0.0, 19.98], [3.2, 3.37, 21.25], [4.83, 6.71, 21.3], [4.81, 2.06, 21.41], [4.82, 4.65, 21.35], [3.14, 6.65, 22.56], [3.15, 3.48, 23.32], [3.18, 0.04, 24.52], [4.85, 3.39, 24.46], [4.65, 5.4, 24.66], [4.74, 1.34, 24.44], [3.45, 3.01, 25.91], [4.33, 4.52, 38.2], [3.68, 2.5, 38.29], [3.69, 2.5, 36.14], [4.33, 4.51, 36.13], [4.33, 4.51, 34.06], [3.69, 2.5, 34.06], [3.68, 2.5, 31.97], [4.33, 4.51, 32.0], [4.31, 4.5, 29.89], [3.67, 2.49, 29.93], [3.67, 2.53, 27.71], [4.33, 4.55, 27.96], [5.61, 1.83, 38.2], [4.96, 6.53, 38.29], [4.97, 6.53, 36.14], [5.61, 1.82, 36.13], [5.61, 1.82, 34.06], [4.97, 6.53, 34.06], [4.96, 6.53, 31.98], [5.61, 1.82, 32.0], [5.59, 1.85, 29.9], [4.96, 6.54, 29.92], [4.99, 6.52, 27.88], [5.59, 1.82, 27.96], [1.76, 3.17, 38.2], [1.12, 1.15, 38.29], [1.12, 1.15, 36.14], [1.76, 3.17, 36.13], [1.76, 3.17, 34.06], [1.12, 1.15, 34.06], [1.13, 1.15, 31.97], [1.76, 3.17, 32.0], [1.77, 3.19, 29.89], [1.12, 1.14, 29.9], [1.1, 1.14, 27.84], [1.75, 3.17, 27.97], [3.05, 0.48, 38.2], [2.4, 5.18, 38.29], [2.4, 5.18, 36.14], [3.05, 0.48, 36.13], [3.05, 0.48, 34.06], [2.41, 5.19, 34.06], [2.41, 5.19, 31.97], [3.04, 0.48, 32.0], [3.04, 0.48, 29.86], [2.42, 5.2, 29.92], [2.38, 5.2, 27.64], [3.05, 0.48, 27.82], [0.48, 5.86, 38.2], [6.25, 3.84, 38.29], [6.25, 3.84, 36.14], [0.48, 5.86, 36.13], [0.48, 5.86, 34.06], [6.25, 3.84, 34.06], [6.25, 3.84, 31.98], [0.48, 5.86, 32.0], [0.5, 5.83, 29.91], [6.24, 3.83, 29.95], [6.25, 3.82, 27.76], [0.5, 5.82, 27.98]], "relaxed_positions_A": [[6.41, 0.0, 6.51], [6.41, 3.36, 7.95], [1.6, 6.72, 7.68], [1.6, 2.11, 7.68], [1.6, 4.6, 7.68], [0.0, 6.72, 9.12], [6.41, 3.36, 9.94], [6.41, 6.72, 11.17], [1.6, 3.36, 11.26], [1.6, 5.4, 11.22], [1.6, 1.31, 11.22], [0.0, 3.36, 12.52], [0.0, 0.0, 13.26], [0.0, 3.36, 14.57], [1.6, 0.0, 14.57], [1.6, 2.05, 14.57], [1.6, 4.67, 14.57], [0.0, 0.0, 15.88], [0.0, 3.36, 16.62], [0.0, 0.0, 17.93], [1.6, 3.36, 17.93], [1.6, 5.41, 17.93], [1.6, 1.31, 17.93], [0.0, 3.36, 19.24], [0.0, 0.0, 19.98], [0.02, 3.36, 21.27], [1.58, 6.71, 21.26], [1.61, 2.04, 21.31], [1.61, 4.66, 21.24], [0.05, 6.67, 22.68], [0.14, 3.45, 23.34], [6.33, 0.02, 24.82], [1.7, 3.38, 24.74], [2.08, 5.32, 25.57], [1.68, 1.34, 24.86], [6.39, 3.5, 25.88], [3.2, 0.0, 6.51], [3.2, 3.36, 7.95], [4.81, 6.72, 7.68], [4.81, 2.11, 7.68], [4.81, 4.6, 7.68], [3.21, 6.72, 9.12], [3.2, 3.36, 9.94], [3.2, 6.72, 11.17], [4.81, 3.36, 11.26], [4.81, 5.4, 11.22], [4.81, 1.31, 11.22], [3.2, 3.36, 12.52], [3.2, 0.0, 13.26], [3.2, 3.36, 14.57], [4.81, 0.0, 14.57], [4.81, 2.05, 14.57], [4.81, 4.67, 14.57], [3.2, 0.0, 15.88], [3.2, 3.36, 16.62], [3.2, 0.0, 17.93], [4.81, 3.36, 17.93], [4.81, 5.41, 17.93], [4.81, 1.31, 17.93], [3.2, 3.36, 19.24], [3.2, 0.0, 19.98], [3.2, 3.36, 21.26], [4.82, 6.71, 21.31], [4.81, 2.05, 21.39], [4.82, 4.65, 21.33], [3.15, 6.64, 22.58], [3.16, 3.47, 23.32], [3.19, 0.03, 24.55], [4.85, 3.38, 24.48], [4.68, 5.39, 24.68], [4.76, 1.33, 24.46], [3.42, 3.01, 25.91], [4.33, 4.52, 38.25], [3.68, 2.5, 38.34], [3.69, 2.5, 36.19], [4.33, 4.52, 36.18], [4.33, 4.52, 34.11], [3.69, 2.5, 34.11], [3.68, 2.5, 32.02], [4.33, 4.52, 32.03], [4.31, 4.51, 29.91], [3.67, 2.5, 29.94], [3.67, 2.53, 27.71], [4.34, 4.56, 27.96], [5.61, 1.84, 38.25], [4.96, 6.54, 38.34], [4.97, 6.54, 36.19], [5.61, 1.83, 36.18], [5.61, 1.83, 34.11], [4.97, 6.54, 34.11], [4.97, 6.54, 32.01], [5.61, 1.83, 32.03], [5.59, 1.86, 29.93], [4.96, 6.55, 29.93], [5.01, 6.54, 27.87], [5.58, 1.83, 27.96], [1.76, 3.18, 38.25], [1.12, 1.16, 38.34], [1.12, 1.16, 36.19], [1.76, 3.18, 36.18], [1.76, 3.18, 34.11], [1.12, 1.16, 34.11], [1.13, 1.16, 32.0], [1.76, 3.18, 32.03], [1.78, 3.2, 29.92], [1.13, 1.14, 29.92], [1.1, 1.16, 27.88], [1.75, 3.18, 27.99], [3.04, 0.49, 38.25], [2.4, 5.19, 38.34], [2.4, 5.19, 36.19], [3.04, 0.49, 36.18], [3.05, 0.49, 34.11], [2.4, 5.19, 34.11], [2.41, 5.2, 32.02], [3.05, 0.49, 32.04], [3.05, 0.48, 29.89], [2.42, 5.21, 29.93], [2.38, 5.22, 27.66], [3.05, 0.49, 27.81], [0.48, 5.87, 38.25], [6.25, 3.85, 38.34], [6.25, 3.85, 36.19], [0.48, 5.86, 36.18], [0.48, 5.86, 34.11], [6.25, 3.85, 34.11], [6.25, 3.84, 32.02], [0.48, 5.86, 32.03], [0.5, 5.83, 29.93], [6.25, 3.84, 29.96], [6.25, 3.83, 27.76], [0.5, 5.83, 27.98]], "largest_force_eV_per_A": 0.026}, "notes_on_the_results": {"warnings": ["The Fermi level has reached r²SCAN's own conduction band, whose carriers hold it back, so the barriers are less sure. The edges are read just behind the relaxed atoms.", "A negative barrier's size isn't reliable, since the edges were corrected after the charge had settled, and the k-mesh misses the band's extremum. It means that there is little or no barrier, and that the other is about the gap."]}, "run_times": ["structure search with the learned potential PET-MAD and D3 (132 atoms): 299 s on 16 vCPUs (AMD EPYC).", "r²SCAN+rVV10 potentials and edges of a bulk crystal in our DFT code (6 atoms): 6 s on 16 vCPUs (Intel Xeon).", "HSE06 band edges of a bulk crystal in our DFT code (6 atoms): 5 s on 16 vCPUs (AMD EPYC).", "r²SCAN+rVV10 relaxation of a slab in our DFT code, 5 runs (60 to 132 atoms): 84 to 435 s each on 16 vCPUs (AMD EPYC, Intel Xeon).", "r²SCAN+rVV10 single point of a slab in our DFT code, 5 runs (60 to 132 atoms): 33 to 329 s each on 16 vCPUs (AMD EPYC)."]}